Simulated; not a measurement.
{"formula": "Sr3Ru(CN)3", "space_group": "P6_3/m", "property": "Bader charges", "method": {"name": "r²SCAN, with Bader's analysis of the density", "program": "our DFT code", "known_error": "In our tests on over 100 crystals, our DFT code's and VASP's mean charges of an element differed by 0.01 e in the median, and by about 0.3 e at most, in perchlorates, where our DFT code's match a calculation with all the electrons."}, "notes": ["A Bader charge is not an oxidation state: in a salt it's usually smaller, and in an alloy it also counts how the atoms share the space.", "Our own script averages the atoms' charges, and gives any maximum of the density on a bond between two like atoms of a non-metal or metalloid to those atoms.", "Electrons between the atoms, as in an electride, count as an atom's unless the density has a maximum there.", "The remaining notes are on the crystal's structure and ground state.", "Without a U, r²SCAN can turn an insulating salt or complex with moments into a metal.", "r²SCAN can give a metal moments that are too large, or that the real one lacks, and can choose the wrong order."], "caution": "The crystal's structure or ground state is in some doubt; see the notes after the results.", "structure": {"cell": {"a": 8.905, "c": 5.43}, "sites": [["Sr", "6h", 0.3666, 0.0682, 0.25], ["Ru", "2c", "1/3", "2/3", 0.25], ["C", "6h", 0.1415, 0.7038, 0.25], ["N", "6h", 0.0266, 0.7426, 0.25]], "relaxed_in": "r²SCAN", "starting_structure": "a guess, made by putting other elements into another crystal's structure, and relaxing or resizing it with learned potentials"}, "values": {"mean_charges_e": {"Sr": 1.54, "Ru": -0.22, "C": 0.2, "N": -1.66}, "mean_basin_volumes_Å3": {"Sr": 19.3, "Ru": 29.7, "C": 11.7, "N": 20.5}}, "ground_state": {"method": "r²SCAN", "program": "our DFT code", "energy_above_hull_meV_per_atom": 0, "magnetic_order": "ferromagnetic", "kind_of_order_is_decided_in_this_method": false}, "notes_on_the_results": {"notes": ["The remaining notes are on the crystal's structure and ground state.", "The magnetic order is undecided, since a rougher run with opposed spins, which are slight within the atomic spheres, ended near or below parallel spins and wasn't followed up."]}, "run_times": {"this_property": ["Our DFT code, r²SCAN single point with Bader charges (20 atoms, 324 k-points, spin-polarised): 41 s on 16 vCPUs (AMD EPYC)."]}}